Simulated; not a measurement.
{"formula": "BaAt3", "space_group": "P2_1/m", "property": "plasma frequency and Fermi velocity", "method": {"name": "r²SCAN+rVV10", "program": "The DFT code and BoltzTraP2 26.3.1", "known_error": "In our tests on 28 metals, its plasma frequencies missed the measured ones by 13% in the median and were mostly too high, most of all in the magnets Fe and FeSn, at 1.7 and 2.6 times the measured."}, "notes": ["BoltzTraP2 interpolated the bands from 425 irreducible k-points. The sums over the Fermi surface are at 300 K, without spin–orbit coupling. The plasma frequency is Drude's, unscreened. All electrons are taken to have one mean free path λ, which isn't calculated. Correlations that make electrons heavier are left out.", "The remaining notes are on the crystal's structure and ground state.", "Nearly all the compounds of At from which the hull is built are copies of like elements' compounds, so a missing competing phase is likelier than usual.", "Spin–orbit coupling, left out unless a result names it, is strong in At. In our r²SCAN tests it raised four astatides' formation energies by 0.2 eV per At atom, lowered KAtF₄'s by as much, and narrowed the astatides' gaps by up to 0.9 eV."], "caution": "Some of these results are doubtful; see the notes after them.", "values": {"plasma_frequency_eV": 3.58, "rms_fermi_velocity_1e5_m_per_s": 14.0, "resistivity_times_mean_free_path_1e-16_ohm_m2": 53.4, "lowest_plasma_frequency_eV": 0.07, "highest_plasma_frequency_eV": 6.21, "resistivity_times_mean_free_path_along_best_axis_1e-16_ohm_m2": 17.8, "resistivity_times_mean_free_path_along_worst_axis_1e-16_ohm_m2": null}, "structure": {"cell": {"a": 6.744, "b": 5.085, "c": 10.992, "beta": 98.81}, "sites": [["Ba", "2e", 0.2058, 0.25, 0.3226], ["At", "2e", 0.0913, 0.25, 0.8556], ["At", "2e", 0.5872, 0.25, 0.8558], ["At", "2e", 0.7362, 0.25, 0.4442]], "relaxed_in": "r²SCAN+rVV10", "starting_structure": "a guess, made by putting other elements into another crystal's structure, with its cell estimated from like compounds, by learned potentials and a fit to DFT's volumes"}, "ground_state": {"method": "r²SCAN+rVV10", "program": "dft", "energy_above_hull_meV_per_atom": 4, "magnetic_order": "none"}, "notes_on_the_results": {"notes": ["The plasma frequency is 6.21 eV along a, 0.15 along b and 0.07 normal to the ab plane, with a root mean square of 3.58. On their own k-mesh, these sums have 0.12 states per eV and atom at the Fermi level.", "The resistivity times λ is 17.8 × 10⁻¹⁶ Ω m² along a, 29000 along b and over 100000 normal to the ab plane, with a harmonic mean of 53.4. A product of over 999 isn't given as a value, since it is only rough, and the k-mesh's noise can make it far too low.", "A plasma frequency under 0.2 eV may be mostly the k-mesh's noise.", "Its free electrons move almost only along one direction. Such a metal often opens a gap by a Peierls distortion, which needs a larger cell or less symmetry than the relaxation allows.", "The remaining notes are on the crystal's structure and ground state.", "Spin–orbit coupling takes the ground state's density of states at the Fermi level from 0.12 to 0.14 per eV per atom."]}, "run_times": {"this_property": ["r²SCAN+rVV10 single point with band energies, 5 runs (8 atoms, 120 k-points): from 25 s (bands at 66 k-points) to 59 s (bands at 320 k-points) on 16 vCPUs, summing to 3.3 min.", "BoltzTraP2, band interpolation and Boltzmann transport, 3 runs (8 atoms, 2 bands): from 2 s (66 irreducible k-points) to 2 s (425 irreducible k-points) on 4 vCPUs (Intel Xeon), summing to 6 s.", "Together these used 53 vCPU-minutes."]}}